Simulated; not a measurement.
{"property": "local vibrational modes of a defect", "host": "silicon", "formula": "Si", "defect": "Al on a site of Si paired with an interstitial F", "symbol": "Al_Si–F_i", "charge": "0", "space_group_of_the_host": "Fd-3m", "series": ["Local modes of an interstitial F paired with another defect, in silicon", "Local modes of Al_Si–F_i in silicon, by charge", "Local modes of Al_Si–F_i(0) across hosts"], "method": "Every value is calculated by DFT, and not measured, in the plane-wave PAW program VASP 6.6.1, and is in the meta-GGA r²SCAN unless it's under another method's name. The cell has 216 sites, on the lattice of r²SCAN in our DFT code, with one mean-value k-point, a cutoff of 500 eV and the PAW files Al, F_GW_new and Si. Each run began with a rough one in PBEsol. The form and spin that it starts from were the lowest at this charge in HSE06, in a search of many sites, shapes and spins in our DFT code, on an earlier build, in which this charge is stable for some Fermi levels. That leaves out states whose carrier spreads into the host's bands. Such a search misses a lower form in about 4% of cases. r²SCAN relaxed that start, and moved each light atom (F#2 and Al#1) by ±0.02 Å along three axes. The other force constants began as the perfect supercell's in r²SCAN, with guessed springs for new bonds. Those that a local mode needs were then calculated, by further moves along it, until at least 95% of it lay along calculated moves. That analysis is by our own code. To compare methods, r²SCAN, the screened hybrid HSE06 and the GGAs PBEsol and RPBE were each set to relax the defect in a cell of 64 sites with one k-point, and to move it there along the highest of those modes, up to three (only the highest of a degenerate set), allowing for a small change in their shape. All keep that one lattice. Each method's own would change its values. There is no dispersion term, spin–orbit coupling, temperature or zero-point expansion of the lattice.", "lab_check": "For modes of heavier atoms, r²SCAN passed a check against 45 measured lines in semiconductors, with none in an oxide. It found no mode for one. Its harmonic values of the rest were 2.0% off on average and 9% at worst, and its changes between defects in one host were 8% off, with the right sign in 269 of the 270 that were over 3%. HSE06 was about 2% off, and PBEsol and RPBE 3 to 4% too low. Over both H and heavier atoms, 45 isotope shifts were 4.6% off. Most of the measured lines were read in abstracts, reviews and tables, and no mode in a gap of the host's bands was among them.", "known_error": "In four defects in silicon, a 2×2×2 k-mesh changed the local modes in this cell by at most 1.3%. But it changed the two of H beside Pt by 6% and 25%, and H beside Ag didn't converge on it, so a defect with a deep level and a soft bond can be much further off. Harder PAW files at 950 eV changed 115 defects' modes by 0.5% on average and 7% at most. Moving every atom changed three defects' by at most 0.2%. A mode near a band's edge can count as local in one cell and not in another, and one can be missed if it's weakly localised, above all in a gap, or if it lies mostly on a displaced neighbour. Under 1,000 cm⁻¹ HSE06's values, which come from its forces, are now and then rough. ", "definitions": "A local mode here lies outside the perfect crystal's phonon bands (over 1% above their top, or in a gap and 2.5% clear of them), and has at least 30% of its kinetic energy on the light atoms and their neighbours. The defect's other atoms may have modes of their own, which are given apart, and only where they were calculated and lie over 2% above the bands. The point group is that of the atoms within about 3 Å of the defect, to 0.05 Å. Modes that it makes degenerate are given as one, at their mean, since the cell's shape and its k-points can split them, and can lower the point group too. Wavenumbers are harmonic unless they're called anharmonic, and are for each element's commonest isotope. Whether a mode shows in infrared absorption or Raman scattering isn't calculated. A light atom's force constants and own wavenumbers are with every other atom held, along its three principal axes, and aren't lines of a spectrum. Its quartiles are those of the wavenumbers among which its kinetic energy along that axis is shared once all atoms move. Inside the host's bands these are rough, since they rest mostly on the perfect crystal's force constants, and are no sharp lines. A small v is a vacancy.", "structure_in_r²SCAN": {"shape": "One Al lies 0.57 Å from a 4-fold site of Si, with 1 F at 1.79 Å and 3 Si at 2.39 Å. One F lies between the sites, with 1 Si at 1.69 Å and 1 Al at 1.79 Å. Those two atoms are 1.79 Å apart.", "point_group": "C1", "atoms_Å": {"Al#1": "0.000 0.000 0.000", "F#2": "1.024 -0.961 -1.106", "Si#3": "2.004 -1.998 -2.006", "Si#4": "1.739 1.149 1.159", "Si#5": "-1.145 -1.748 1.152", "Si#6": "-1.166 1.163 -1.728"}, "largest_force_left_eV/Å": 0.006}, "electrons_in_r²SCAN": {"net_spin_μB": 0, "least_gap_within_one_spin_at_the_k_point_eV": 1.08, "energies_of_other_net_spins_above_it_unrelaxed_with_64_sites_and_one_k_point_eV": {"2 μB": 1.21}}, "top_of_the_host's_phonon_bands_in_r²SCAN": "519 cm⁻¹, from the force constants of a perfect cell of 216 sites.", "local_modes": [{"r²SCAN_wavenumber_cm⁻¹": 723, "degeneracy": 1, "lies": "39% above the host's phonon bands", "motion": "F#2 moves to and fro between Si#3 and Al#1, lengthening one distance as it shortens the other: an asymmetric stretch.", "shares_of_its_kinetic_energy": {"F#2": 0.77, "Si#3": 0.19, "Al#1": 0.03}, "moves_for_a_longest_of_1": {"Al#1": "0.10 -0.09 -0.11", "F#2": "-0.58 0.58 0.57", "Si#3": "0.24 -0.25 -0.22"}, "changes_of_bonds_with_those_moves": {"F#2–Si#3": 1.41, "Al#1–F#2": -1.17}, "direction_of_F#2's_move": "1° from a ⟨111⟩ direction", "isotopes_in_r²SCAN": [{"change": "³⁰Si in place of ²⁸Si at Si#3", "wavenumber_cm⁻¹": 719, "shift_cm⁻¹": -4.5}], "by_method_with_64_sites_and_one_k_point_cm⁻¹": {"r²SCAN": 729, "HSE06": 725, "PBEsol": 650, "RPBE": 658}, "methods'_range_as_%_of_their_mean": 11.4}], "light_atoms_in_r²SCAN": [{"atom": "F#2", "neighbours_Å": {"Si#3": 1.687, "Al#1": 1.787}, "angle_between_them_°": 173, "principal_axes": [{"axis": "-0.58 0.58 0.57", "force_constant_eV/Å²": 29.1, "own_wavenumber_cm⁻¹": 645, "quartiles_cm⁻¹": [720, 720, 720]}, {"axis": "-0.22 -0.79 0.58", "force_constant_eV/Å²": 0.96, "own_wavenumber_cm⁻¹": 117, "quartiles_cm⁻¹": [40, 40, 150]}, {"axis": "0.78 0.21 0.58", "force_constant_eV/Å²": 0.82, "own_wavenumber_cm⁻¹": 109, "quartiles_cm⁻¹": [30, 30, 120]}]}, {"atom": "Al#1", "neighbours_Å": {"F#2": 1.787, "Si#4": 2.385, "Si#5": 2.386, "Si#6": 2.387}, "principal_axes": [{"axis": "0.35 0.03 -0.94", "force_constant_eV/Å²": 13.9, "own_wavenumber_cm⁻¹": 375, "quartiles_cm⁻¹": [170, 410, 470]}, {"axis": "0.85 0.41 0.33", "force_constant_eV/Å²": 13.5, "own_wavenumber_cm⁻¹": 369, "quartiles_cm⁻¹": [150, 370, 490]}, {"axis": "0.39 -0.91 0.11", "force_constant_eV/Å²": 13.1, "own_wavenumber_cm⁻¹": 363, "quartiles_cm⁻¹": [170, 380, 450]}]}], "bonds_by_method_with_64_sites_and_one_k_point_Å": {"F#2–Si#3": {"r²SCAN": 1.686, "HSE06": 1.682, "PBEsol": 1.718, "RPBE": 1.719}, "Al#1–F#2": {"r²SCAN": 1.782, "HSE06": 1.795, "PBEsol": 1.813, "RPBE": 1.822}}, "host_crystal": {"primitive_cell_Å": ["0.0000 2.7221 -2.7221", "-2.7221 -2.7221 0.0000", "0.0000 2.7221 2.7221"], "supercell_matrices": {"216 sites": [[-3, -6, -3], [-3, 0, 3], [-3, 0, -3]], "64 sites": [[-2, -4, -2], [-2, 0, 2], [-2, 0, -2]]}}, "run_times": ["r²SCAN relaxation, force constants and local modes, in VASP, in the main cell (217 atoms): 13,701 s on 32 vCPUs (AMD EPYC).", "r²SCAN relaxation and displacements, in VASP, in the small cell (65 atoms): 447 s on 16 vCPUs (Intel Xeon).", "HSE06 relaxation and displacements, in VASP, in the small cell (65 atoms): 557 s on 16 vCPUs (AMD EPYC).", "PBEsol relaxation and displacements, in VASP, in the small cell (65 atoms): 203 s on 16 vCPUs (AMD EPYC).", "RPBE relaxation and displacements, in VASP, in the small cell (65 atoms): 186 s on 16 vCPUs (AMD EPYC).", "r²SCAN single point at another spin, in VASP, in the small cell (65 atoms): 67 s on 16 vCPUs (Intel Xeon)."]}